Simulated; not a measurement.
{"series": "added HF, on a rearranged form of amorphous HfO₂ with F", "what_changes": "the coverage", "about": "These values are gathered from the members' own records, and the series may have further members that aren't given here. A pair of members is compared in the methods that have both. The methods disagree on it if two put it in opposite orders, each by more than any stated margin, and it's otherwise too close to tell if one is within that margin. Signs are counted likewise. A percentage is null where the mean size is within the margin. Agreement between methods doesn't show that they're right.", "quantities": [{"quantity": "the mean energy of HF(g) → HF(surface, split or whole), in eV", "methods_and_checks": ["r²SCAN+rVV10, on the lowest structures that a search on learned potentials and DFT's relaxations found. A mean or a change counts from the starting surface. RPBE, rev-vdW-DF2 and HSE06 are single points on the r²SCAN+rVV10 structures and lattice, and of those only rev-vdW-DF2 has dispersion. The cell keeps the untreated lattice, so a modified layer can be strained. Energies have no zero-point, thermal or spin–orbit terms, and none is a barrier. These values haven't been checked against measurements. The starting surface is a rearranged form, which a search with nothing added found below the surface as it was first made."], "members": [{"member": "0.8 per nm²", "note": "The added atoms lie on the surface, and break none of its back bonds. Still whole: 0 of the 1 HF.", "r²SCAN+rVV10": -1.43, "RPBE": -0.32, "rev-vdW-DF2": -1.1, "HSE06": -0.93}, {"member": "1.7 per nm²", "note": "Back bonds broken in the cell: 9 (4 of them to the starting surface's bridging OH, NHₓ or F). Added atoms that lie beneath a neighbour, other than H on N, O or a halogen: 1. Still whole: 0 of the 2 HF. New bonds among the surface's own atoms: 4 Hf–F and 4 Hf–O. These changes count from the rearranged start. Of the back bonds of the surface as it was first made it breaks fewer (2), so some may only undo that rearrangement. Formed, and still on the surface: 1 H₂O (1 bonded to an atom of the surface).", "r²SCAN+rVV10": -1.41, "RPBE": -0.79, "rev-vdW-DF2": -1.21, "HSE06": -1.06}, {"member": "3.3 per nm²", "note": "Back bonds broken in the cell: 9 (4 of them to the starting surface's bridging OH, NHₓ or F). Added atoms that lie beneath a neighbour, other than H on N, O or a halogen: 2. Atoms other than H, N, O, S and halogens that lie over 1.2 Å from the starting places that they best match: 1 Hf (up to 1.5 Å). Still whole: 0 of the 4 HF. New bonds among the surface's own atoms: 3 Hf–O and 1 Hf–F. These changes count from the rearranged start. Of the back bonds of the surface as it was first made it breaks fewer (3), so some may only undo that rearrangement. Formed, and still on the surface: 1 H₂O (1 bonded to an atom of the surface).", "r²SCAN+rVV10": -1.42, "RPBE": -0.88, "rev-vdW-DF2": -1.24, "HSE06": -1.15}, {"member": "5.0 per nm²", "note": "Back bonds broken in the cell: 8 (4 of them to the starting surface's bridging OH, NHₓ or F). Added atoms that lie beneath a neighbour, other than H on N, O or a halogen: 2. Atoms other than H, N, O, S and halogens that lie over 1.2 Å from the starting places that they best match: 1 Hf (up to 1.5 Å). Still whole: 1 of the 6 HF. New bonds among the surface's own atoms: 3 Hf–O and 1 Hf–F. These changes count from the rearranged start. Of the back bonds of the surface as it was first made it breaks fewer (3), so some may only undo that rearrangement. Formed, and still on the surface: 1 H₂O (1 bonded to an atom of the surface).", "r²SCAN+rVV10": -1.35, "RPBE": -0.75, "rev-vdW-DF2": -1.16, "HSE06": -1.05}, {"member": "6.7 per nm²", "note": "Back bonds broken in the cell: 11 (4 of them to the starting surface's bridging OH, NHₓ or F). Added atoms that lie beneath a neighbour, other than H on N, O or a halogen: 3. Atoms other than H, N, O, S and halogens that lie over 1.2 Å from the starting places that they best match: 1 Hf (up to 1.8 Å). Still whole: 1 of the 8 HF. New bonds among the surface's own atoms: 4 Hf–O and 1 Hf–F. These changes count from the rearranged start. Of the back bonds of the surface as it was first made it breaks fewer (6), so some may only undo that rearrangement. Formed, and still on the surface: 2 H₂O (2 bonded to an atom of the surface).", "r²SCAN+rVV10": -1.33, "RPBE": -0.7, "rev-vdW-DF2": -1.13, "HSE06": -1.03}], "agreement": {"margin": 0.03, "all methods": {"on_each_member's_sign": {"agree": 5, "disagree": 0}, "on_each_pair's_order": {"agree": 2, "disagree": 2, "too_close_to_tell": 6}}, "RPBE against r²SCAN+rVV10": {"on_each_member's_sign": {"agree": 5, "disagree": 0}, "on_each_pair's_order": {"agree": 4, "disagree": 2, "too_close_to_tell": 4}, "mean_difference": 0.7, "mean_absolute_difference_as_percent_of_the_mean_size": 50.4, "mean_absolute_difference_in_changes_between_members_as_percent_of_their_mean_size": 433.3}, "rev-vdW-DF2 against r²SCAN+rVV10": {"on_each_member's_sign": {"agree": 5, "disagree": 0}, "on_each_pair's_order": {"agree": 4, "disagree": 1, "too_close_to_tell": 5}, "mean_difference": 0.22, "mean_absolute_difference_as_percent_of_the_mean_size": 15.9, "mean_absolute_difference_in_changes_between_members_as_percent_of_their_mean_size": 114.8}, "HSE06 against r²SCAN+rVV10": {"on_each_member's_sign": {"agree": 5, "disagree": 0}, "on_each_pair's_order": {"agree": 2, "disagree": 2, "too_close_to_tell": 6}, "mean_difference": 0.344, "mean_absolute_difference_as_percent_of_the_mean_size": 24.8, "mean_absolute_difference_in_changes_between_members_as_percent_of_their_mean_size": 188.9}}}, {"quantity": "the rise of the vacuum level over the slab's inside, in eV", "methods_and_checks": [{"for": ["0.8 per nm²"], "about": "r²SCAN+rVV10, on the lowest structures that a search on learned potentials and DFT's relaxations found. A mean or a change counts from the starting surface. RPBE, rev-vdW-DF2 and HSE06 are single points on the r²SCAN+rVV10 structures and lattice, and of those only rev-vdW-DF2 has dispersion. The cell keeps the untreated lattice, so a modified layer can be strained. Energies have no zero-point, thermal or spin–orbit terms, and none is a barrier. These values haven't been checked against measurements. The starting surface is a rearranged form, which a search with nothing added found below the surface as it was first made."}, {"for": ["1.7 per nm²", "3.3 per nm²", "5.0 per nm²", "6.7 per nm²"], "about": "r²SCAN+rVV10, on the lowest structures that a search on learned potentials and DFT's relaxations found. A mean or a change counts from the starting surface. RPBE, rev-vdW-DF2 and HSE06 are single points on the r²SCAN+rVV10 structures and lattice, and of those only rev-vdW-DF2 has dispersion. The cell keeps the untreated lattice, so a modified layer can be strained. Energies have no zero-point, thermal or spin–orbit terms, and none is a barrier. These values haven't been checked against measurements. The starting surface is a rearranged form, which a search with nothing added found below the surface as it was first made. A rebuilt layer's shift of levels depends on the structure that its search ended in, which all the methods share. In 76 such layers a second search moved it by a mean 22% (0.24 eV) in r²SCAN+rVV10, and by up to 2 eV, with a change of sign. It moved 78 plain overlayers' shifts by a mean 4%, and seven of those by 0.05 to 0.5 eV."}], "members": [{"member": "0.8 per nm²", "r²SCAN+rVV10": -0.24, "RPBE": -0.24, "rev-vdW-DF2": -0.23, "HSE06": -0.26}, {"member": "1.7 per nm²", "r²SCAN+rVV10": -0.74, "RPBE": -0.71, "rev-vdW-DF2": -0.71, "HSE06": -0.77}, {"member": "3.3 per nm²", "r²SCAN+rVV10": -0.44, "RPBE": -0.42, "rev-vdW-DF2": -0.44, "HSE06": -0.43}, {"member": "5.0 per nm²", "r²SCAN+rVV10": -0.3, "RPBE": -0.28, "rev-vdW-DF2": -0.31, "HSE06": -0.28}, {"member": "6.7 per nm²", "r²SCAN+rVV10": -0.34, "RPBE": -0.32, "rev-vdW-DF2": -0.36, "HSE06": -0.3}], "agreement": {"margin": 0.03, "all methods": {"on_each_member's_sign": {"agree": 5, "disagree": 0}, "on_each_pair's_order": {"agree": 8, "disagree": 0, "too_close_to_tell": 2}}, "RPBE against r²SCAN+rVV10": {"on_each_member's_sign": {"agree": 5, "disagree": 0}, "on_each_pair's_order": {"agree": 10, "disagree": 0}, "mean_difference": 0.018, "mean_absolute_difference_as_percent_of_the_mean_size": 4.4, "mean_absolute_difference_in_changes_between_members_as_percent_of_their_mean_size": 5.3}, "rev-vdW-DF2 against r²SCAN+rVV10": {"on_each_member's_sign": {"agree": 5, "disagree": 0}, "on_each_pair's_order": {"agree": 10, "disagree": 0}, "mean_difference": 0.002, "mean_absolute_difference_as_percent_of_the_mean_size": 3.4, "mean_absolute_difference_in_changes_between_members_as_percent_of_their_mean_size": 10.5}, "HSE06 against r²SCAN+rVV10": {"on_each_member's_sign": {"agree": 5, "disagree": 0}, "on_each_pair's_order": {"agree": 8, "disagree": 0, "too_close_to_tell": 2}, "mean_difference": 0.004, "mean_absolute_difference_as_percent_of_the_mean_size": 5.8, "mean_absolute_difference_in_changes_between_members_as_percent_of_their_mean_size": 15.8}}}, {"quantity": "the energy to take off HfF₄(g), in eV", "methods_and_checks": ["r²SCAN+rVV10. Each value is one local removal from the lowest structure that a search found, with ligands from within 5 Å. What stays behind was only relaxed, so a value is an upper bound, and can jump by several eV between members with the atom that was within reach and how well its hole heals. All the methods share those structures, so their agreement doesn't make such a jump a trend in etching. None has been checked against a measurement. RPBE, rev-vdW-DF2 and HSE06 are single points on the r²SCAN+rVV10 structures and lattice, and of those only rev-vdW-DF2 has dispersion. The cell keeps the untreated lattice, so a modified layer can be strained. Energies have no zero-point, thermal or spin–orbit terms, and none is a barrier."], "members": [{"member": "0.8 per nm²", "note": "Bonds cut: 2 Hf–O and 4 Hf–F. It had 4 of its 4 ligands already.", "r²SCAN+rVV10": 4.97, "RPBE": 2.08, "rev-vdW-DF2": 4.0, "HSE06": 3.76}, {"member": "1.7 per nm²", "note": "Bonds cut: 5 Hf–F and 3 Hf–O. It had 4 of its 4 ligands already.", "r²SCAN+rVV10": 4.25, "RPBE": 1.56, "rev-vdW-DF2": 3.36, "HSE06": 3.03}, {"member": "3.3 per nm²", "note": "Bonds cut: 1 Hf–O and 5 Hf–F. It had 4 of its 4 ligands, but by the net change it left 1 of those behind, and took 1 from other atoms.", "r²SCAN+rVV10": 4.23, "RPBE": 2.05, "rev-vdW-DF2": 3.49, "HSE06": 3.28}, {"member": "5.0 per nm²", "note": "Bonds cut: 1 Hf–O and 4 Hf–F. It had 4 of its 4 ligands already.", "r²SCAN+rVV10": 3.3, "RPBE": 1.15, "rev-vdW-DF2": 2.56, "HSE06": 2.32}, {"member": "6.7 per nm²", "note": "Bonds cut: 1 Hf–O and 4 Hf–F. It had 4 of its 4 ligands already.", "r²SCAN+rVV10": 3.14, "RPBE": 0.94, "rev-vdW-DF2": 2.41, "HSE06": 2.11}], "agreement": {"margin": 0.03, "all methods": {"on_each_member's_sign": {"agree": 5, "disagree": 0}, "on_each_pair's_order": {"agree": 8, "disagree": 0, "too_close_to_tell": 2}}, "RPBE against r²SCAN+rVV10": {"on_each_member's_sign": {"agree": 5, "disagree": 0}, "on_each_pair's_order": {"agree": 8, "disagree": 0, "too_close_to_tell": 2}, "mean_difference": -2.42, "mean_absolute_difference_as_percent_of_the_mean_size": 60.9, "mean_absolute_difference_in_changes_between_members_as_percent_of_their_mean_size": 43.2}, "rev-vdW-DF2 against r²SCAN+rVV10": {"on_each_member's_sign": {"agree": 5, "disagree": 0}, "on_each_pair's_order": {"agree": 9, "disagree": 0, "too_close_to_tell": 1}, "mean_difference": -0.814, "mean_absolute_difference_as_percent_of_the_mean_size": 20.5, "mean_absolute_difference_in_changes_between_members_as_percent_of_their_mean_size": 13.7}, "HSE06 against r²SCAN+rVV10": {"on_each_member's_sign": {"agree": 5, "disagree": 0}, "on_each_pair's_order": {"agree": 9, "disagree": 0, "too_close_to_tell": 1}, "mean_difference": -1.08, "mean_absolute_difference_as_percent_of_the_mean_size": 27.1, "mean_absolute_difference_in_changes_between_members_as_percent_of_their_mean_size": 16.7}}}, {"quantity": "the energy to take off H₂O(g), in eV", "methods_and_checks": ["r²SCAN+rVV10. Each value is one local removal from the lowest structure that a search found, with ligands from within 5 Å. What stays behind was only relaxed, so a value is an upper bound, and can jump by several eV between members with the atom that was within reach and how well its hole heals. All the methods share those structures, so their agreement doesn't make such a jump a trend in etching. None has been checked against a measurement. RPBE, rev-vdW-DF2 and HSE06 are single points on the r²SCAN+rVV10 structures and lattice, and of those only rev-vdW-DF2 has dispersion. The cell keeps the untreated lattice, so a modified layer can be strained. Energies have no zero-point, thermal or spin–orbit terms, and none is a barrier."], "members": [{"member": "1.7 per nm²", "note": "Bonds cut: 1 Hf–O. It had 2 of its 2 ligands already. With the rest in its lowest known form it would be 1.18 eV in r²SCAN+rVV10.", "r²SCAN+rVV10": 1.43, "RPBE": 0.69, "rev-vdW-DF2": 1.23, "HSE06": 1.11}, {"member": "3.3 per nm²", "note": "Bonds cut: 1 Hf–O. It had 2 of its 2 ligands already.", "r²SCAN+rVV10": 1.52, "RPBE": 0.84, "rev-vdW-DF2": 1.34, "HSE06": 1.26}, {"member": "5.0 per nm²", "note": "Bonds cut: 1 Hf–O. It had 2 of its 2 ligands already. With the rest in its lowest known form it would be 1.19 eV in r²SCAN+rVV10.", "r²SCAN+rVV10": 1.45, "RPBE": 0.78, "rev-vdW-DF2": 1.27, "HSE06": 1.17}, {"member": "6.7 per nm²", "note": "Bonds cut: 1 Hf–O. It had 2 of its 2 ligands already.", "r²SCAN+rVV10": 1.32, "RPBE": 0.44, "rev-vdW-DF2": 1.11, "HSE06": 0.96}], "agreement": {"margin": 0.03, "all methods": {"on_each_member's_sign": {"agree": 4, "disagree": 0}, "on_each_pair's_order": {"agree": 5, "disagree": 0, "too_close_to_tell": 1}}, "RPBE against r²SCAN+rVV10": {"on_each_member's_sign": {"agree": 4, "disagree": 0}, "on_each_pair's_order": {"agree": 5, "disagree": 0, "too_close_to_tell": 1}, "mean_difference": -0.743, "mean_absolute_difference_as_percent_of_the_mean_size": 51.9, "mean_absolute_difference_in_changes_between_members_as_percent_of_their_mean_size": 111.3}, "rev-vdW-DF2 against r²SCAN+rVV10": {"on_each_member's_sign": {"agree": 4, "disagree": 0}, "on_each_pair's_order": {"agree": 5, "disagree": 0, "too_close_to_tell": 1}, "mean_difference": -0.192, "mean_absolute_difference_as_percent_of_the_mean_size": 13.5, "mean_absolute_difference_in_changes_between_members_as_percent_of_their_mean_size": 17.7}, "HSE06 against r²SCAN+rVV10": {"on_each_member's_sign": {"agree": 4, "disagree": 0}, "on_each_pair's_order": {"agree": 5, "disagree": 0, "too_close_to_tell": 1}, "mean_difference": -0.305, "mean_absolute_difference_as_percent_of_the_mean_size": 21.3, "mean_absolute_difference_in_changes_between_members_as_percent_of_their_mean_size": 54.8}}}]}